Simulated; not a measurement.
{"formula": "Y3Ga5SnO14", "space_group": "P321", "property": "lattice thermal conductivity", "of": {"temperature_K": 300}, "method": {"name": "harmonic phonons by finite displacements in r²SCAN", "program": "Our DFT code for the forces and phonopy 4.13 for the interpolation, with our own scripts for the force constants and sums", "known_error": "In our tests of r²SCAN, 11 of 136 crystals with a measured structure had an imaginary mode, and in 7 crystals whose lowest mode was at 20i to 73i cm⁻¹, VASP's lay within 9 cm⁻¹ of it."}, "notes": ["The values leave out spin–orbit coupling.", "The remaining notes are on the crystal's structure and ground state.", "The gap in r²SCAN is typically 20 to 30% too narrow, by our tests."], "caution": "Some of these results are doubtful; see the notes after them.", "structure": {"cell": {"a": 7.997, "c": 5.099}, "sites": [["Y", "3e", 0.4266, 0, 0], ["Ga", "2d", "1/3", "2/3", 0.4647], ["Ga", "3f", 0.7554, 0, 0.5], ["Sn", "1a", 0, 0, 0], ["O", "2d", "1/3", "2/3", 0.8188], ["O", "6g", 0.0721, 0.2303, 0.7535], ["O", "6g", 0.1334, 0.6714, 0.2889]], "relaxed_in": "r²SCAN", "starting_structure": "a guess, made by putting other elements into another crystal's structure, and relaxing or resizing it with learned potentials"}, "values": {"conductivity_W_per_m_K": null}, "ground_state": {"method": "r²SCAN", "program": "our DFT code", "energy_above_hull_meV_per_atom": 64, "magnetic_order": "none"}, "notes_on_the_results": {"notes": ["No conductivity was calculated, since the Boltzmann equation needs every phonon to be real.", "There are imaginary modes at 1 of the 4 wavevectors that were calculated. The lowest calculated mode is 60i cm⁻¹ at Γ. It has 66% of its kinetic energy on O and 32% on Y. O moves furthest. So the crystal would distort at 0 K, unless zero-point motion prevents it. Heat can make such a structure stable, which harmonic phonons can't show."]}, "run_times": {"this_property": ["Our DFT code, r²SCAN single point (23 atoms, 72 k-points): 20 s on 4 vCPUs (AMD EPYC).", "Our DFT code, r²SCAN single point, 110 runs: from 8 s (23 atoms, 72 k-points) to 40 s (46 atoms, 36 k-points) on 16 vCPUs, summing to 39 min.", "Our DFT code, r²SCAN DFPT permittivity and Born charges with their ground state (23 atoms, 36 k-points, further k-points of its own for the field's response): 20 s on 16 vCPUs (AMD EPYC).", "phonopy, phonon spectrum and thermal properties from given force constants (23 atoms): 15 s on 4 vCPUs (Intel Xeon).", "phonopy, phonon density of states from given force constants (23 atoms): 5 s on 4 vCPUs (Intel Xeon).", "Together these used 10 vCPU-hours."]}}